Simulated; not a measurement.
{"material": "amorphous Si₄₆La₂₆Sr₁₈Ti₁₀ oxide", "family": "silicate, aluminate and oxynitride glasses", "design": {"Al": 0, "Mg": 0, "Sr": 18, "La": 26, "Y": 0, "Sc": 0, "Ta": 0, "Ti": 10, "nitrogen": 0}, "nominal_atomic_percent": {"Si": 17.1, "La": 9.66, "Sr": 6.69, "Ti": 3.72, "O": 62.83}, "method": "One small cell of this glass, which a learned potential quenched from the melt. r²SCAN in the DFT code relaxed the atoms without spin, in a cell whose volume the potential had set, and HSE06 was run on the result. A gap lies between a cell's highest filled and lowest empty levels at Γ, so tail and defect states count. The formation energy is from the elements' crystals and O₂ and N₂ molecules, with no correction. The quench is many orders of magnitude faster than any real melt's, and the glass has no hydrogen or pores, so a deposited film may be denser or lighter. This composition may crystallise or unmix when it is really melted.", "check_against_measurements": "None of these values has been checked against measurements.", "atoms_in_the_cell": {"La": 8, "O": 52, "Si": 14, "Sr": 6, "Ti": 3}, "shows_crystalline_order": false, "formation_energy_ev_per_atom": -3.275, "r2scan_gap_ev": 3.514, "hse06_gap_ev": 4.859, "relaxation": {"converged": true, "steps": 7, "energy_change_ev": -0.124, "largest_force_left_ev_per_angstrom": 0.058}, "structure_from_the_learned_potential": {"cubic_cell_side_angstrom": 10.72, "positions_angstrom": {"La": [[2.586, 2.824, 2.047], [4.962, 9.824, 2.15], [9.095, 4.959, 4.166], [5.733, 7.954, 9.791], [7.08, 4.48, 1.065], [5.463, 3.67, 8.398], [6.166, 9.795, 5.931], [1.636, 2.847, 9.097]], "O": [[7.47, 7.537, 6.341], [0.551, 8.591, 4.204], [0.639, 1.113, 7.889], [2.323, 2.516, 4.334], [8.783, 8.377, 3.386], [8.641, 2.245, 7.751], [4.823, 9.012, 7.735], [7.299, 6.182, 2.875], [6.54, 0.694, 3.971], [9.817, 2.662, 10.16], [6.962, 8.432, 1.355], [10.193, 0.486, 5.538], [3.307, 7.191, 8.33], [6.149, 8.367, 3.832], [2.011, 9.112, 7.164], [6.844, 3.183, 3.012], [5.121, 5.476, 0.137], [3.868, 0.067, 5.914], [0.022, 8.818, 1.575], [4.851, 10.412, 10.56], [7.993, 10.148, 7.234], [4.966, 2.804, 4.823], [7.379, 4.992, 5.976], [0.074, 5.998, 5.84], [0.995, 3.8, 0.561], [0.18, 3.777, 7.385], [6.509, 5.927, 8.325], [10.556, 6.442, 2.875], [3.748, 7.712, 5.662], [2.507, 1.012, 0.356], [8.473, 0.47, 9.674], [3.438, 5.33, 2.277], [2.68, 9.802, 2.46], [9.431, 3.47, 2.057], [0.902, 6.024, 8.506], [4.276, 7.712, 1.096], [0.631, 0.874, 2.282], [4.24, 2.42, 9.98], [3.401, 4.775, 5.407], [9.272, 5.174, 0.156], [7.927, 8.588, 9.451], [3.147, 4.579, 8.607], [9.143, 5.952, 7.817], [5.514, 1.379, 7.568], [3.268, 2.485, 6.83], [9.593, 2.968, 5.045], [3.154, 0.56, 8.581], [7.218, 2.926, 9.911], [1.377, 9.624, 10.157], [10.14, 9.372, 8.431], [4.662, 1.682, 2.422], [2.518, 6.199, 10.602]], "Si": [[10.085, 3.846, 0.616], [3.828, 6.158, 0.932], [7.312, 7.832, 2.801], [5.768, 2.084, 3.564], [3.48, 8.31, 7.122], [10.38, 8.051, 2.965], [4.013, 1.024, 7.181], [10.617, 5.375, 7.314], [3.426, 3.188, 5.308], [7.61, 6.125, 7.133], [3.849, 0.857, 10.12], [8.49, 2.078, 9.356], [2.497, 5.981, 8.989], [8.556, 9.867, 8.703]], "Sr": [[5.447, 6.046, 4.776], [9.708, 8.655, 6.061], [2.012, 6.462, 4.309], [10.113, 7.429, 10.262], [1.763, 10.693, 4.648], [9.101, 1.342, 3.329]], "Ti": [[10.035, 2.024, 6.545], [1.378, 10.267, 1.319], [1.163, 10.15, 8.464]]}}, "structure_relaxed_by_dft": {"cubic_cell_side_angstrom": 10.72, "positions_angstrom": {"La": [[2.635, 2.871, 2.009], [4.99, 9.84, 2.142], [9.097, 4.946, 4.156], [5.732, 7.947, 9.775], [7.07, 4.444, 1.086], [5.444, 3.673, 8.422], [6.15, 9.786, 5.91], [1.61, 2.835, 9.088]], "O": [[7.451, 7.516, 6.343], [0.563, 8.602, 4.195], [0.592, 1.097, 7.898], [2.35, 2.577, 4.3], [8.795, 8.356, 3.387], [8.608, 2.239, 7.727], [4.826, 9.033, 7.755], [7.303, 6.186, 2.886], [6.516, 0.663, 3.962], [9.815, 2.663, 10.132], [6.977, 8.43, 1.347], [10.142, 0.473, 5.55], [3.361, 7.164, 8.319], [6.167, 8.393, 3.821], [2.029, 9.1, 7.185], [6.882, 3.146, 3.042], [5.136, 5.507, 0.124], [3.874, 0.093, 5.905], [0.032, 8.803, 1.57], [4.841, 10.414, 10.553], [7.958, 10.135, 7.226], [4.976, 2.789, 4.827], [7.418, 4.974, 6.011], [0.049, 5.986, 5.834], [0.98, 3.83, 0.54], [0.172, 3.792, 7.406], [6.521, 5.932, 8.347], [10.57, 6.437, 2.896], [3.773, 7.755, 5.66], [2.496, 0.991, 0.371], [8.493, 0.465, 9.652], [3.436, 5.284, 2.238], [2.675, 9.822, 2.469], [9.412, 3.435, 2.028], [0.914, 6.069, 8.493], [4.272, 7.705, 1.152], [0.629, 0.833, 2.31], [4.199, 2.442, 10.04], [3.45, 4.799, 5.428], [9.24, 5.165, 0.175], [7.937, 8.581, 9.448], [3.127, 4.574, 8.603], [9.159, 5.986, 7.839], [5.504, 1.409, 7.587], [3.254, 2.5, 6.816], [9.636, 2.959, 5.056], [3.149, 0.58, 8.573], [7.218, 2.907, 9.912], [1.354, 9.645, 10.13], [10.116, 9.348, 8.386], [4.681, 1.693, 2.422], [2.529, 6.217, 10.595]], "Si": [[10.078, 3.839, 0.601], [3.836, 6.164, 0.932], [7.315, 7.832, 2.795], [5.777, 2.073, 3.576], [3.5, 8.312, 7.138], [10.399, 8.043, 2.965], [4.011, 1.051, 7.174], [10.616, 5.388, 7.325], [3.448, 3.214, 5.303], [7.62, 6.119, 7.156], [3.837, 0.862, 10.121], [8.488, 2.073, 9.336], [2.501, 5.985, 8.99], [8.541, 9.86, 8.687]], "Sr": [[5.489, 6.068, 4.817], [9.679, 8.624, 6.034], [2.018, 6.471, 4.331], [10.078, 7.403, 10.26], [1.754, 0.009, 4.631], [9.092, 1.314, 3.326]], "Ti": [[10.003, 1.994, 6.536], [1.383, 10.271, 1.334], [1.124, 10.122, 8.457]]}}, "run_times": ["a learned potential's quench at 7 K/ps in LAMMPS, 4 melts to a run, 4 runs (398 to 401 atoms): 2,965 to 3,030 s each on 4 vCPUs (AMD EPYC).", "a learned potential's quench of 6 small cells in LAMMPS (81 atoms): 294 s on 4 vCPUs (AMD EPYC).", "r²SCAN relaxation, 6 runs (81 to 83 atoms): 55 to 161 s each on 16 vCPUs (Intel Xeon).", "r²SCAN single point, 6 runs (81 to 83 atoms): 8 to 16 s each on 16 vCPUs (Intel Xeon).", "HSE06 single point, 6 runs (81 to 83 atoms): 21 to 38 s each on 16 vCPUs (Intel Xeon)."]}